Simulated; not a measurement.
{"series": "Wet etching by peracetic acid with HF, as an oxidant, with 3 further water molecules: Si–H, with OH or GeH₃ on the centre", "what_changes": "the number of GeH₃ groups on the centre", "about": "These values are gathered from the members' own records, and the series may have further members that aren't given here. A pair of members is compared in the methods that have both. The methods disagree on it if two put it in opposite orders, each by more than any stated margin, and it's otherwise too close to tell if one is within that margin. Signs are counted likewise. A percentage is null where the mean size is within the margin. Agreement between methods doesn't show that they're right.", "quantities": [{"quantity": "the free-energy barrier at 25 °C, in kJ/mol, as the largest rise from the separate reactants, their complex or an intermediate", "methods_and_checks": ["Each cluster is a free molecule, whose name gives the bond that breaks after a dash, or as atoms 1 and 2 of its SMILES, and one step's rate isn't a film's etch rate. The functionals' values are def2-TZVPD single points by PySCF 2.15.1, in SMD water unless another continuum is named, on B3LYP-D4's structures, which a learned potential proposed, and with B3LYP-D4's vibrations. Any CCSD(T) is Psi4 1.11's DLPNO, with MP2's correction to the basis limit and ωB97M-V's solvation. The separate reactants are the cluster alone, and the etchant with its waters, each at 1 mol/L but for water, which is pure. Every method's barrier is along the path whose top is the lowest found by ωB97M-V, though it may start from a minimum beside that path, and every method's highest free energy is on that same path, which needn't be the lowest by the other methods. These calculations missed their check against measurements. ωB97M-V's barriers are 13 kJ/mol (17%) off on average for molecules in water, and order 49 of 53 clearly different pairs rightly, but its differences are about as far off as the measured ones are large. Against films' etch rates it's 27 kJ/mol (30%) off for Si, Ge and their compounds, and 44 (54%) too low for metals' oxides. It orders only 24 of 35 clear pairs of films rightly, and wrongly makes nitride faster than silica in dilute HF, and Ge slower than Si in H₂O₂.", "In our oxidations by peroxides, ωB97M-V is on average 14 kJ/mol (about 12% of the barrier) above CCSD(T) at 100 highest saddles whose O–O is over 1.7 Å, by up to 49, but on average level with it at 292 shorter ones. So a barrier with a long O–O is probably too high, and its choice between two mechanisms with unlike O–O lengths is unreliable.", "The products' complex is the lowest oxidised form that was found, which may lie further steps beyond the last saddle.", "The etchant's parts start together, and the cost of bringing them together from a dilute bath is left out."], "members": [{"member": "Si(OH)₃–H", "note": "Oxidation in several steps. Its zero leaves out the coming together of C₂H₄O₃ and HF from a dilute bath, whose free energy is +7 kJ/mol by ωB97M-V at 1 mol/L, from three waters round each.", "ωB97M-V": 103.3, "PBE0-D3(BJ)": 80.2, "r²SCAN-D4": 53.4, "LC-ωPBE-D3(BJ)": 119.0, "ωB97M-V in C-PCM": 108.2}, {"member": "Si(GeH₃)₃–H", "note": "Oxidation in one step. Its zero leaves out the coming together of C₂H₄O₃ and HF from a dilute bath, whose free energy is +7 kJ/mol by ωB97M-V at 1 mol/L, from three waters round each. Its record lists a doubt.", "ωB97M-V": 139.5, "PBE0-D3(BJ)": 116.8, "LC-ωPBE-D3(BJ)": 155.4, "ωB97M-V in C-PCM": 147.0}]}, {"quantity": "the path's highest free energy above the separate reactants at 25 °C, in kJ/mol", "methods_and_checks": ["Each cluster is a free molecule, whose name gives the bond that breaks after a dash, or as atoms 1 and 2 of its SMILES, and one step's rate isn't a film's etch rate. The functionals' values are def2-TZVPD single points by PySCF 2.15.1, in SMD water unless another continuum is named, on B3LYP-D4's structures, which a learned potential proposed, and with B3LYP-D4's vibrations. Any CCSD(T) is Psi4 1.11's DLPNO, with MP2's correction to the basis limit and ωB97M-V's solvation. The separate reactants are the cluster alone, and the etchant with its waters, each at 1 mol/L but for water, which is pure. Every method's barrier is along the path whose top is the lowest found by ωB97M-V, though it may start from a minimum beside that path, and every method's highest free energy is on that same path, which needn't be the lowest by the other methods. These calculations missed their check against measurements. ωB97M-V's barriers are 13 kJ/mol (17%) off on average for molecules in water, and order 49 of 53 clearly different pairs rightly, but its differences are about as far off as the measured ones are large. Against films' etch rates it's 27 kJ/mol (30%) off for Si, Ge and their compounds, and 44 (54%) too low for metals' oxides. It orders only 24 of 35 clear pairs of films rightly, and wrongly makes nitride faster than silica in dilute HF, and Ge slower than Si in H₂O₂.", "In our oxidations by peroxides, ωB97M-V is on average 14 kJ/mol (about 12% of the barrier) above CCSD(T) at 100 highest saddles whose O–O is over 1.7 Å, by up to 49, but on average level with it at 292 shorter ones. So a barrier with a long O–O is probably too high, and its choice between two mechanisms with unlike O–O lengths is unreliable.", "The products' complex is the lowest oxidised form that was found, which may lie further steps beyond the last saddle.", "The etchant's parts start together, and the cost of bringing them together from a dilute bath is left out."], "members": [{"member": "Si(OH)₃–H", "ωB97M-V": 103.3, "PBE0-D3(BJ)": 80.2, "r²SCAN-D4": 53.4, "LC-ωPBE-D3(BJ)": 119.0, "ωB97M-V in C-PCM": 108.2}, {"member": "Si(GeH₃)₃–H", "ωB97M-V": 139.5, "PBE0-D3(BJ)": 116.8, "LC-ωPBE-D3(BJ)": 155.4, "ωB97M-V in C-PCM": 147.0}]}]}